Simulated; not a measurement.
{"subject": "Diffusion of the N interstitial along the Σ7 (21-30) twin boundary of TaN (WC type)", "series": ["Interstitials diffusing along the Σ7 (21-30) twin boundary of TaN (WC type), in which the moving element changes", "Diffusion of the N interstitial along grain boundaries of TaN (WC type), in which the boundary changes"], "method": "Plane-wave PAW r²SCAN, at a cutoff of 510 eV, with no spin–orbit coupling, zero-point energy, tunnelling or entropy. The periodic cell has 208 sites and one defect, 9.7 Å from its images. Its size is fixed, as are the atoms at its second boundary, 13.0 Å away. The perfect crystal's cell has 128 sites, and meshes that are about as dense. The perfect crystal's lowest form was also relaxed in r²SCAN in a cell of 432 sites. That changes its lowest energy by -0.12 eV in r²SCAN, and the segregation energies count from there. PBEsol and RPBE take r²SCAN's change. The perfect crystal's barriers are still the smaller cell's. A learned potential proposed the defect's forms and the hops between them, some of several atoms at once, within about 4.5 Å of the boundary. An optimiser of ours then relaxed on r²SCAN's forces the forms that might be lowest, and the forms and saddles of the lowest routes, aiming at 0.03 eV/Å, on 4 k-points and with a Gaussian smearing of 0.25 eV. Those runs had no spin. Hops in which atoms pass from site to site in a ring round the cell were left out. Each relaxed hop was traced from end to end, in steps that move no atom by more than about 1 Å, so a short one may have no points but its ends and its top. No frequencies were calculated. Each energy is a single point on 23 k-points, with a search for lower electronic states, extrapolated from a smearing of 0.15 eV. There the program solves a few k-points and interpolates to the rest, and the search's trials take a coarser mesh. The other methods are such single points on r²SCAN's deciding structures, on 23 k-points, scaled to their own volume of TaN: PBEsol (480 eV, lengths × 0.9954) and RPBE (480 eV, lengths × 1.0098). Lengths, charges and moments are r²SCAN's. A route is a chain of hops that carries the defect on without end, at least partly along the named direction, and its migration barrier is its highest point over that defect's lowest form. Of the host's atoms only N was sent from site to site, so forms and routes with antisites weren't sought, though any that turned up count. They could raise or lower the barrier. The clean boundary has the crystal's composition, and a strongly bound defect may mean that a real one doesn't. Each migration barrier counts from the lowest state in its own cell, so where the boundary binds the mover it can have a higher one than the crystal and still carry more.", "known_errors": "In random cases without a gap, a second search, twice as hard and on another potential, changed the easiest direction's value by 0.03 eV on average (2% of the mean value), and by over 0.1 eV in 4 of 32, and the other direction's by 0.02 eV on average (1% of the mean value), and by over 0.1 eV in 3 of 32. In tests, mostly of metals' grain boundaries, a new search in a cell of about twice the area changed the easiest direction's value by 0.15 eV on average (8% of the mean value), and by over 0.1 eV in 7 of 12, and the other direction's by 0.13 eV on average (6% of the mean value), and by over 0.1 eV in 3 of 11. One ordered boundary or interface at 0 K isn't a real one, which is more disordered and has many routes. ", "lab_check": "Too few measurements could be compared to pass or fail our migration barriers in conducting compounds. The mean error of r²SCAN was 1.56 eV for 3 loosely measured activation energies of guests in films of TiN (205% of their size, with all of ours too high). Such measurements disagree widely, and a film may have open gaps between its grains.", "clean_boundary": {"method": "r²SCAN", "crystal": "WC type", "sigma": 7, "disorientation_deg": 38.21, "energy_J_m2": 2.008, "excess_volume_A": 0.55, "work_of_separation_J_m2": 4.87, "roomiest_hole_radius_A": 2.34, "roomiest_hole_radius_in_the_bulk_A": 1.84, "repeat_in_coincidence_cells": 1, "found_by": "A search of 1,916 trials on interatomic potentials, ranked by the learned PET-MAD, varied the grains' slide, the boundary's number of atoms and its repeat, at the crystal's composition. r²SCAN relaxed the lowest candidates, and this is the lowest of those that ended soundly, or the simplest that ties with it. Another form lies within 3% of its energy.", "parted_faces": "That work of separation is to the faces that its cut leaves. "}, "in_the_perfect_crystal": [{"defect": "the N interstitial", "searched": {"PET-MAD": {"starts": 44, "forms": 4, "paths": 220}, "r²SCAN": {"forms": 3, "paths": 1}}, "forms": [{"form": "A", "N_atom_farthest_off_a_site": {"neighbours_A": {"Ta": [1.83, 1.83, 1.83]}, "next_atom_beyond_those_A": 2.38, "Voronoi_volume_A3": 8.2, "from_the_nearest_N_site_A": 2.23, "Bader_charge_e": -1.38}, "host_atoms_well_off_their_sites": 1, "over_the_lowest_form_eV": {"r²SCAN": 0.0}}, {"form": "B", "N_atom_farthest_off_a_site": {"neighbours_A": {"N": [1.3]}, "next_atom_beyond_those_A": 1.98, "Voronoi_volume_A3": 8.3, "from_the_nearest_N_site_A": 0.65, "Bader_charge_e": -1.04}, "over_the_lowest_form_eV": {"r²SCAN": 0.39}}, {"form": "C", "N_atom_farthest_off_a_site": {"neighbours_A": {"N": [1.34]}, "next_atom_beyond_those_A": 2.03, "Voronoi_volume_A3": 8.3, "from_the_nearest_N_site_A": 0.7, "Bader_charge_e": -1.09}, "over_the_lowest_form_eV": {"r²SCAN": 1.2}}], "main_hops": [{"hop": 1, "between_forms": ["A", "C"], "atoms_that_move_A": [["N", 1.78]], "N_at_the_top": {"neighbours_A": {"N": [1.72], "Ta": [1.9, 1.98]}, "next_atom_beyond_those_A": 2.19, "Voronoi_volume_A3": 8.3, "Bader_charge_e": -1.24}, "top_over_its_two_ends_eV": {"r²SCAN": [2.7, 1.5]}, "top_over_the_lowest_form_eV": {"r²SCAN": 2.7}}], "lowest_route_in_any_direction": {"hops_in_a_repeat": 2, "repeat_A": 2.88, "highest_hop": 1, "migration_barrier_eV": {"r²SCAN": 2.7, "PBEsol": 2.22, "RPBE": 2.42}}}], "at_the_boundary": [{"defect": "the N interstitial", "searched": {"PET-MAD": {"starts": 167, "forms": 100, "paths": 1086}, "r²SCAN": {"forms": 12, "paths": 7, "further_tops_looked_at": 9}}, "forms": [{"form": "A", "N_atom_farthest_off_a_site": {"height_A": 1.08, "neighbours_A": {"Ta": [2.15, 2.25, 2.25, 2.42, 2.58, 2.58], "N": [2.74, 2.74]}, "next_atom_beyond_those_A": 2.81, "Voronoi_volume_A3": 12.3, "from_the_nearest_N_site_A": 2.68, "Bader_charge_e": -1.7}, "host_atoms_well_off_their_sites": 1, "over_the_lowest_form_eV": {"r²SCAN": 0.0}}, {"form": "B", "N_atom_farthest_off_a_site": {"height_A": 1.05, "neighbours_A": {"Ta": [2.17, 2.26, 2.28, 2.45, 2.47, 2.48]}, "next_atom_beyond_those_A": 2.73, "Voronoi_volume_A3": 11.9, "from_the_nearest_N_site_A": 2.64, "Bader_charge_e": -1.69}, "host_atoms_well_off_their_sites": 2, "over_the_lowest_form_eV": {"r²SCAN": 0.48}}, {"form": "C", "N_atom_farthest_off_a_site": {"height_A": 1.08, "neighbours_A": {"Ta": [2.16, 2.27, 2.27, 2.41, 2.58, 2.58], "N": [2.75, 2.75]}, "next_atom_beyond_those_A": 2.81, "Voronoi_volume_A3": 12.4, "from_the_nearest_N_site_A": 2.67, "Bader_charge_e": -1.7}, "host_atoms_well_off_their_sites": 2, "over_the_lowest_form_eV": {"r²SCAN": 0.53}}, {"form": "D", "N_atom_farthest_off_a_site": {"height_A": 1.06, "neighbours_A": {"Ta": [2.16, 2.26, 2.28, 2.45, 2.5, 2.52], "N": [2.73, 2.76]}, "next_atom_beyond_those_A": 2.82, "Voronoi_volume_A3": 12.0, "from_the_nearest_N_site_A": 2.64, "Bader_charge_e": -1.69}, "host_atoms_well_off_their_sites": 2, "over_the_lowest_form_eV": {"r²SCAN": 0.67}}, {"form": "E", "N_atom_farthest_off_a_site": {"height_A": 1.06, "neighbours_A": {"Ta": [2.15, 2.28, 2.31, 2.44, 2.47, 2.54], "N": [2.73, 2.74]}, "next_atom_beyond_those_A": 2.83, "Voronoi_volume_A3": 12.3, "from_the_nearest_N_site_A": 2.65, "Bader_charge_e": -1.7}, "host_atoms_well_off_their_sites": 2, "over_the_lowest_form_eV": {"r²SCAN": 0.69}}, {"form": "F", "N_atom_farthest_off_a_site": {"height_A": 0.96, "neighbours_A": {"Ta": [2.11, 2.32, 2.36, 2.36, 2.37, 2.56], "N": [2.72, 2.75]}, "next_atom_beyond_those_A": 2.81, "Voronoi_volume_A3": 12.0, "from_the_nearest_N_site_A": 2.63, "Bader_charge_e": -1.7}, "host_atoms_well_off_their_sites": 2, "over_the_lowest_form_eV": {"r²SCAN": 0.95}}, {"form": "G", "N_atom_farthest_off_a_site": {"height_A": 1.02, "neighbours_A": {"Ta": [2.15, 2.27, 2.3, 2.35, 2.42, 2.52], "N": [2.76]}, "next_atom_beyond_those_A": 2.77, "Voronoi_volume_A3": 11.5, "from_the_nearest_N_site_A": 2.65, "Bader_charge_e": -1.67}, "host_atoms_well_off_their_sites": 3, "over_the_lowest_form_eV": {"r²SCAN": 1.16}}, {"form": "H", "N_atom_farthest_off_a_site": {"height_A": 1.05, "neighbours_A": {"Ta": [2.15, 2.29, 2.31, 2.4, 2.46, 2.51], "N": [2.71, 2.72]}, "next_atom_beyond_those_A": 2.85, "Voronoi_volume_A3": 12.2, "from_the_nearest_N_site_A": 2.64, "Bader_charge_e": -1.7}, "host_atoms_well_off_their_sites": 2, "over_the_lowest_form_eV": {"r²SCAN": 1.36}}, {"form": "I", "N_atom_farthest_off_a_site": {"height_A": 1.05, "neighbours_A": {"Ta": [2.16, 2.29, 2.32, 2.43, 2.45, 2.48], "N": [2.71, 2.73]}, "next_atom_beyond_those_A": 2.84, "Voronoi_volume_A3": 12.2, "from_the_nearest_N_site_A": 2.65, "Bader_charge_e": -1.71}, "host_atoms_well_off_their_sites": 2, "over_the_lowest_form_eV": {"r²SCAN": 1.86}}], "main_hops": [{"hop": 1, "between_forms": ["A", "A"], "atoms_that_move_A": [["N", 2.88]], "N_at_the_top": {"height_A": 0.58, "neighbours_A": {"Ta": [1.93, 2.15, 2.16, 2.16], "N": [2.36]}, "next_atom_beyond_those_A": 2.68, "Voronoi_volume_A3": 13.1, "Bader_charge_e": -1.66}, "top_over_its_two_ends_eV": {"r²SCAN": [1.36, 1.36]}, "top_over_the_lowest_form_eV": {"r²SCAN": 1.36}}, {"hop": 2, "between_forms": ["A", "F"], "atoms_that_move_A": [["N", 2.8]], "N_at_the_top": {"height_A": 0.12, "neighbours_A": {"Ta": [1.88, 1.91]}, "next_atom_beyond_those_A": 2.29, "Voronoi_volume_A3": 13.0, "Bader_charge_e": -1.58}, "top_over_its_two_ends_eV": {"r²SCAN": [3.22, 2.27]}, "top_over_the_lowest_form_eV": {"r²SCAN": 3.22}}, {"hop": 3, "between_forms": ["A", "I"], "atoms_that_move_A": [["N", 2.21]], "N_at_the_top": {"height_A": 0.38, "neighbours_A": {"Ta": [1.91, 2.14]}, "next_atom_beyond_those_A": 2.54, "Voronoi_volume_A3": 13.3, "Bader_charge_e": -1.52}, "top_over_its_two_ends_eV": {"r²SCAN": [3.54, 1.68]}, "top_over_the_lowest_form_eV": {"r²SCAN": 3.54}}, {"hop": 4, "between_forms": ["I", "H"], "atoms_that_move_A": [["N", 2.56]], "N_at_the_top": {"height_A": 0.36, "neighbours_A": {"Ta": [1.98, 2.2, 2.2, 2.24], "N": [2.41]}, "next_atom_beyond_those_A": 2.69, "Voronoi_volume_A3": 12.4, "Bader_charge_e": -1.57}, "top_over_its_two_ends_eV": {"r²SCAN": [1.82, 2.32]}, "top_over_the_lowest_form_eV": {"r²SCAN": 3.67}}, {"hop": 5, "between_forms": ["B", "F"], "atoms_that_move_A": [["N", 2.45]], "N_at_the_top": {"height_A": 1.05, "neighbours_A": {"Ta": [1.94, 1.95]}, "next_atom_beyond_those_A": 2.38, "Voronoi_volume_A3": 11.6, "Bader_charge_e": -1.61}, "top_over_its_two_ends_eV": {"r²SCAN": [3.22, 2.76]}, "top_over_the_lowest_form_eV": {"r²SCAN": 3.71}}], "lowest_route_along_[0001]": {"hops_in_a_repeat": 1, "repeat_A": {"[0001]": 2.88, "[4-510]": 0.0}, "highest_hop": 1, "migration_barrier_eV": {"r²SCAN": 1.36, "PBEsol": 1.34, "RPBE": 1.1}}, "lowest_route_along_[4-510]": {"hops_in_a_repeat": 6, "repeat_A": {"[0001]": 2.88, "[4-510]": 7.77}, "highest_hop": 5, "migration_barrier_eV": {"r²SCAN": 3.71, "PBEsol": 3.47, "RPBE": 3.44}}}], "result": {"in the perfect crystal": {"migration_barrier_eV": {"r²SCAN": 2.7, "PBEsol": 2.22, "RPBE": 2.42}}, "along [0001]": {"migration_barrier_eV": {"r²SCAN": 1.36, "PBEsol": 1.34, "RPBE": 1.1}}, "along [4-510]": {"migration_barrier_eV": {"r²SCAN": 3.71, "PBEsol": 3.47, "RPBE": 3.44}}, "segregation_energy_eV_negative_if_bound": {"r²SCAN": -5.7, "PBEsol": -5.75, "RPBE": -5.08}, "easiest_top_over_the_lowest_state_in_the_perfect_crystal_eV": {"r²SCAN": -4.34, "PBEsol": -4.41, "RPBE": -3.99}, "easiest_direction_less_the_perfect_crystal_eV": {"r²SCAN": -1.34, "PBEsol": -0.88, "RPBE": -1.32}, "agreement": "The methods agree on the sign. In r²SCAN, PBEsol and RPBE the migration barrier is lower along the boundary. They span 0.46 eV, or 34% of the largest.", "with_the_segregation_energy_counted": {"about": "That difference plus the segregation energy is the change in the activation energy of the flux that this defect carries, while it's dilute and in equilibrium with the perfect crystal. A strongly bound one soon fills its sites, and then gains less. Another defect may carry more.", "easiest_direction_less_the_perfect_crystal_eV": {"r²SCAN": -7.04, "PBEsol": -6.63, "RPBE": -6.4}, "agreement": "The methods agree on the sign. In r²SCAN, PBEsol and RPBE that flux has a lower activation energy along the boundary. They span 0.64 eV, or 9% of the largest."}, "log10_rates": {"about": "The common logarithm of (kT/h) exp(−E/kT), per second, with that migration barrier as E. The prefactor is assumed, and entropies and correlation are left out, so it may be off by a few powers of ten. It's for a defect that is already there.", "at_100_C": {"easiest direction": {"r²SCAN": -5.5, "PBEsol": -5.2, "RPBE": -2.0, "spread": 3.5}, "perfect crystal": {"r²SCAN": -23.6, "PBEsol": -17.1, "RPBE": -19.8, "spread": 6.5}}, "at_400_C": {"easiest direction": {"r²SCAN": 3.0, "PBEsol": 3.1, "RPBE": 4.9, "spread": 1.9}, "perfect crystal": {"r²SCAN": -7.1, "PBEsol": -3.5, "RPBE": -5.0, "spread": 3.6}}}}, "structures": {"of": "the N interstitial, at the boundary, relaxed in r²SCAN", "cell_A": [[5.7695, 7.7693, 0.0], [-5.7695, 7.7693, 0.0], [0.0, 0.0, 26.0802]], "boundary_at_z_A": 13.04, "symbols": "Ta Ta Ta Ta Ta Ta Ta Ta Ta Ta Ta Ta Ta Ta Ta Ta N N N N N N N N N N N N Ta Ta Ta Ta Ta Ta Ta Ta Ta Ta Ta Ta Ta Ta Ta Ta Ta Ta Ta Ta Ta Ta Ta Ta Ta Ta Ta Ta Ta Ta Ta Ta Ta Ta Ta Ta Ta Ta Ta Ta Ta Ta Ta Ta Ta Ta Ta Ta Ta Ta Ta Ta Ta Ta Ta Ta Ta Ta Ta Ta Ta Ta Ta Ta Ta Ta Ta Ta Ta Ta Ta Ta Ta Ta Ta Ta Ta Ta Ta Ta Ta Ta Ta Ta Ta Ta Ta Ta N N N N N N N N N N N N N N N N N N N N N N N N N N N N N N N N N N N N N N N N N N N N N N N N N N N N N N N N N N N N N N N N N N N N N N N N N N N N N N N N N N N N N N N N N N N N N", "lowest_form_A": [[-1.44, 10.6, 0.33], [-1.44, 14.56, 1.42], [-1.44, 12.93, 24.48], [-2.88, 7.93, 25.13], [1.44, 2.83, 0.33], [1.44, 6.79, 1.42], [1.44, 5.16, 24.48], [0.0, 0.16, 25.13], [1.44, 10.6, 0.33], [1.44, 14.56, 1.42], [1.44, 12.93, 24.48], [0.0, 7.93, 25.13], [4.33, 10.6, 0.33], [4.33, 14.56, 1.42], [4.33, 12.93, 24.48], [2.88, 7.93, 25.13], [-1.44, 12.62, 1.13], [-1.44, 9.42, 24.72], [-2.88, 11.55, 25.09], [1.44, 4.85, 1.13], [1.44, 1.65, 24.72], [0.0, 3.78, 25.09], [1.44, 12.62, 1.13], [1.44, 9.42, 24.72], [0.0, 11.55, 25.09], [4.33, 12.62, 1.13], [4.33, 9.42, 24.72], [2.88, 11.55, 25.09], [-2.88, 11.98, 2.55], [-2.88, 9.24, 3.48], [-2.88, 14.27, 4.43], [-2.88, 11.49, 5.43], [-2.88, 8.71, 6.38], [-2.89, 13.71, 7.34], [-2.88, 10.94, 8.34], [-2.88, 8.16, 9.25], [-2.88, 13.13, 10.28], [-1.44, 10.41, 11.46], [-2.9, 15.41, 12.07], [-1.45, 12.75, 13.4], [-1.45, 8.75, 14.46], [-2.89, 11.32, 15.58], [-2.89, 14.06, 16.54], [-2.88, 9.04, 17.47], [-2.88, 11.82, 18.47], [-2.88, 14.6, 19.42], [-2.88, 9.6, 20.38], [-2.88, 12.38, 21.38], [-2.88, 15.15, 22.3], [-2.88, 10.19, 23.31], [0.0, 4.21, 2.55], [0.0, 1.47, 3.48], [0.0, 6.5, 4.43], [0.0, 3.72, 5.43], [0.0, 0.94, 6.38], [0.0, 5.94, 7.34], [0.0, 3.17, 8.34], [0.0, 0.39, 9.24], [0.0, 5.36, 10.28], [1.45, 2.62, 11.46], [0.0, 7.62, 12.09], [1.45, 4.94, 13.38], [1.44, 0.92, 14.44], [0.0, 3.54, 15.58], [0.0, 6.29, 16.52], [0.0, 1.26, 17.47], [0.0, 4.05, 18.47], [0.0, 6.83, 19.42], [0.0, 1.83, 20.38], [0.0, 4.61, 21.37], [0.0, 7.38, 22.3], [0.0, 2.42, 23.31], [0.0, 11.98, 2.55], [0.0, 9.24, 3.48], [0.0, 14.27, 4.43], [0.0, 11.49, 5.43], [0.0, 8.71, 6.38], [0.0, 13.71, 7.34], [0.0, 10.94, 8.34], [0.0, 8.16, 9.26], [0.0, 13.15, 10.28], [1.44, 10.41, 11.46], [0.0, 15.42, 12.07], [1.45, 12.75, 13.4], [1.45, 8.75, 14.46], [0.0, 11.33, 15.59], [0.0, 14.09, 16.45], [0.0, 9.04, 17.47], [0.0, 11.83, 18.47], [0.0, 14.6, 19.41], [0.0, 9.6, 20.38], [0.0, 12.38, 21.37], [0.0, 15.15, 22.3], [0.0, 10.19, 23.31], [2.88, 11.98, 2.55], [2.88, 9.24, 3.48], [2.88, 14.27, 4.43], [2.88, 11.49, 5.43], [2.88, 8.71, 6.38], [2.89, 13.71, 7.34], [2.88, 10.94, 8.34], [2.88, 8.16, 9.25], [2.88, 13.13, 10.28], [4.32, 10.39, 11.46], [2.9, 15.41, 12.07], [4.32, 12.71, 13.38], [4.33, 8.69, 14.44], [2.89, 11.32, 15.58], [2.89, 14.06, 16.54], [2.88, 9.04, 17.47], [2.88, 11.82, 18.47], [2.88, 14.6, 19.42], [2.88, 9.6, 20.38], [2.88, 12.38, 21.38], [2.88, 15.15, 22.3], [2.88, 10.19, 23.31], [-1.44, 10.38, 2.4], [-1.44, 15.42, 3.29], [-1.44, 12.6, 4.15], [-1.44, 9.81, 5.1], [-1.44, 14.81, 6.05], [-1.44, 12.04, 7.03], [-1.44, 9.28, 7.98], [-1.45, 14.26, 8.93], [-1.44, 11.6, 9.77], [-1.44, 8.52, 10.77], [-1.46, 13.92, 11.7], [-2.88, 11.77, 12.07], [-1.44, 10.69, 14.16], [-1.47, 12.88, 15.47], [-1.44, 7.88, 16.33], [-1.44, 10.7, 17.2], [-1.44, 13.5, 18.14], [-1.44, 8.5, 19.09], [-1.44, 11.27, 20.06], [-1.44, 14.04, 21.02], [-1.44, 9.06, 21.97], [-1.44, 11.72, 22.8], [-1.44, 14.82, 23.82], [1.44, 2.61, 2.4], [1.44, 7.66, 3.29], [1.44, 4.83, 4.15], [1.44, 2.04, 5.1], [1.44, 7.04, 6.05], [1.44, 4.27, 7.02], [1.45, 1.51, 7.98], [1.44, 6.48, 8.93], [1.44, 3.82, 9.77], [1.44, 0.74, 10.75], [1.44, 6.13, 11.69], [0.0, 3.99, 12.06], [1.44, 2.89, 14.17], [1.44, 5.14, 15.44], [1.47, 0.11, 16.36], [1.44, 2.93, 17.19], [1.44, 5.73, 18.14], [1.44, 0.73, 19.09], [1.44, 3.5, 20.06], [1.44, 6.27, 21.03], [1.44, 1.29, 21.97], [1.44, 3.95, 22.8], [1.44, 7.05, 23.82], [1.44, 10.38, 2.4], [1.44, 15.42, 3.29], [1.44, 12.6, 4.15], [1.44, 9.81, 5.1], [1.44, 14.81, 6.05], [1.44, 12.04, 7.03], [1.44, 9.28, 7.98], [1.45, 14.26, 8.93], [1.44, 11.6, 9.77], [1.44, 8.52, 10.77], [1.46, 13.92, 11.7], [0.0, 11.8, 12.07], [1.44, 10.69, 14.16], [1.47, 12.88, 15.47], [1.44, 7.88, 16.33], [1.44, 10.7, 17.19], [1.44, 13.5, 18.14], [1.44, 8.5, 19.09], [1.44, 11.27, 20.06], [1.44, 14.04, 21.02], [1.44, 9.06, 21.97], [1.44, 11.72, 22.8], [1.44, 14.82, 23.82], [4.33, 10.38, 2.4], [4.33, 15.42, 3.29], [4.33, 12.6, 4.15], [4.33, 9.81, 5.1], [4.33, 14.81, 6.05], [4.33, 12.04, 7.02], [4.32, 9.28, 7.98], [4.33, 14.25, 8.93], [4.32, 11.59, 9.77], [4.32, 8.51, 10.75], [4.33, 13.9, 11.69], [2.88, 11.77, 12.07], [4.33, 10.66, 14.17], [4.33, 12.91, 15.44], [4.3, 7.88, 16.36], [4.33, 10.7, 17.19], [4.33, 13.5, 18.14], [4.33, 8.5, 19.09], [4.33, 11.27, 20.06], [4.33, 14.04, 21.03], [4.33, 9.06, 21.97], [4.33, 11.72, 22.8], [4.33, 14.82, 23.82], [0.0, -0.78, 14.12]], "top_of_the_easiest_route_A": [[-1.44, 10.6, 0.33], [-1.44, 14.56, 1.42], [-1.44, 12.93, 24.48], [-2.88, 7.93, 25.13], [1.44, 2.83, 0.33], [1.44, 6.79, 1.42], [1.44, 5.16, 24.48], [0.0, 0.16, 25.13], [1.44, 10.6, 0.33], [1.44, 14.56, 1.42], [1.44, 12.93, 24.48], [0.0, 7.93, 25.13], [4.33, 10.6, 0.33], [4.33, 14.56, 1.42], [4.33, 12.93, 24.48], [2.88, 7.93, 25.13], [-1.44, 12.62, 1.13], [-1.44, 9.42, 24.72], [-2.88, 11.55, 25.09], [1.44, 4.85, 1.13], [1.44, 1.65, 24.72], [0.0, 3.78, 25.09], [1.44, 12.62, 1.13], [1.44, 9.42, 24.72], [0.0, 11.55, 25.09], [4.33, 12.62, 1.13], [4.33, 9.42, 24.72], [2.88, 11.55, 25.09], [-2.88, 11.97, 2.54], [-2.88, 9.23, 3.47], [-2.88, 14.25, 4.42], [-2.88, 11.47, 5.42], [-2.88, 8.69, 6.37], [-2.89, 13.68, 7.32], [-2.89, 10.91, 8.32], [-2.88, 8.13, 9.25], [-2.88, 13.1, 10.25], [-1.44, 10.36, 11.41], [-2.88, 15.36, 12.1], [-1.46, 12.68, 13.34], [-1.42, 8.77, 14.48], [-2.88, 11.37, 15.59], [-2.88, 14.09, 16.53], [-2.88, 9.07, 17.5], [-2.88, 11.84, 18.48], [-2.89, 14.62, 19.43], [-2.88, 9.62, 20.39], [-2.88, 12.39, 21.38], [-2.88, 15.16, 22.3], [-2.88, 10.2, 23.31], [0.0, 4.2, 2.54], [0.0, 1.46, 3.47], [0.0, 6.48, 4.42], [0.0, 3.7, 5.42], [0.0, 0.92, 6.37], [0.0, 5.92, 7.32], [0.0, 3.14, 8.32], [0.0, 0.36, 9.25], [0.0, 5.33, 10.25], [1.44, 2.61, 11.42], [-0.0, 7.59, 12.1], [1.44, 4.94, 13.38], [1.44, 1.02, 14.62], [-0.0, 3.6, 15.59], [-0.0, 6.32, 16.53], [-0.0, 1.3, 17.5], [0.0, 4.08, 18.48], [0.0, 6.85, 19.43], [0.0, 1.85, 20.39], [0.0, 4.62, 21.38], [0.0, 7.39, 22.3], [0.0, 2.42, 23.31], [0.0, 11.97, 2.54], [0.0, 9.23, 3.47], [0.0, 14.25, 4.42], [0.0, 11.46, 5.42], [0.0, 8.68, 6.37], [-0.0, 13.68, 7.32], [-0.0, 10.9, 8.31], [0.0, 8.13, 9.25], [-0.0, 13.09, 10.21], [1.44, 10.37, 11.42], [-0.01, 15.3, 12.07], [1.44, 12.78, 13.33], [1.44, 8.77, 14.47], [0.01, 11.36, 15.59], [-0.0, 14.08, 16.58], [0.0, 9.07, 17.48], [0.0, 11.84, 18.48], [-0.0, 14.62, 19.44], [0.0, 9.62, 20.39], [0.0, 12.39, 21.38], [0.0, 15.16, 22.31], [0.0, 10.19, 23.31], [2.88, 11.97, 2.54], [2.88, 9.23, 3.47], [2.88, 14.25, 4.42], [2.88, 11.46, 5.42], [2.88, 8.68, 6.37], [2.89, 13.68, 7.32], [2.89, 10.9, 8.31], [2.88, 8.13, 9.25], [2.89, 13.09, 10.21], [4.32, 10.36, 11.41], [2.89, 15.29, 12.07], [4.35, 12.68, 13.34], [4.31, 8.77, 14.48], [2.88, 11.36, 15.59], [2.89, 14.08, 16.58], [2.88, 9.07, 17.48], [2.88, 11.84, 18.48], [2.89, 14.62, 19.44], [2.88, 9.62, 20.39], [2.88, 12.39, 21.38], [2.88, 15.16, 22.31], [2.88, 10.19, 23.31], [-1.44, 10.37, 2.39], [-1.44, 15.41, 3.28], [-1.44, 12.59, 4.14], [-1.44, 9.79, 5.09], [-1.44, 14.79, 6.04], [-1.44, 12.01, 7.01], [-1.44, 9.25, 7.97], [-1.45, 14.23, 8.91], [-1.45, 11.56, 9.74], [-1.44, 8.47, 10.77], [-1.44, 13.86, 11.64], [-2.88, 11.74, 12.03], [-1.44, 10.7, 14.18], [-1.43, 12.96, 15.43], [-1.45, 7.9, 16.34], [-1.44, 10.73, 17.2], [-1.44, 13.52, 18.16], [-1.44, 8.52, 19.1], [-1.44, 11.29, 20.07], [-1.44, 14.05, 21.03], [-1.44, 9.07, 21.98], [-1.44, 11.73, 22.8], [-1.44, 14.82, 23.82], [1.44, 2.6, 2.39], [1.44, 7.64, 3.29], [1.44, 4.82, 4.14], [1.44, 2.02, 5.09], [1.44, 7.02, 6.04], [1.44, 4.24, 7.01], [1.44, 1.48, 7.98], [1.44, 6.46, 8.92], [1.44, 3.8, 9.75], [1.44, 0.7, 10.8], [1.44, 6.11, 11.67], [-0.0, 3.97, 12.03], [1.44, 2.97, 14.16], [1.44, 5.19, 15.44], [1.44, 0.14, 16.42], [1.44, 2.96, 17.2], [1.44, 5.76, 18.15], [1.44, 0.76, 19.11], [1.44, 3.52, 20.07], [1.44, 6.28, 21.03], [1.44, 1.3, 21.98], [1.44, 3.96, 22.8], [1.44, 7.05, 23.82], [1.44, 10.37, 2.39], [1.44, 15.42, 3.28], [1.44, 12.59, 4.14], [1.44, 9.79, 5.09], [1.44, 14.79, 6.04], [1.44, 12.01, 7.0], [1.44, 9.24, 7.97], [1.44, 14.23, 8.89], [1.44, 11.56, 9.73], [1.44, 8.47, 10.78], [1.44, 13.82, 11.53], [0.0, 11.73, 12.04], [1.44, 10.71, 14.2], [1.44, 12.95, 15.46], [1.44, 7.91, 16.34], [1.44, 10.73, 17.2], [1.44, 13.52, 18.17], [1.44, 8.52, 19.1], [1.44, 11.29, 20.07], [1.44, 14.05, 21.04], [1.44, 9.07, 21.97], [1.44, 11.73, 22.8], [1.44, 14.82, 23.82], [4.33, 10.37, 2.39], [4.33, 15.41, 3.29], [4.33, 12.59, 4.14], [4.33, 9.79, 5.09], [4.33, 14.79, 6.04], [4.33, 12.01, 7.01], [4.33, 9.25, 7.97], [4.33, 14.23, 8.91], [4.33, 11.56, 9.74], [4.33, 8.47, 10.77], [4.32, 13.86, 11.64], [2.88, 11.73, 12.04], [4.32, 10.7, 14.18], [4.31, 12.96, 15.43], [4.34, 7.9, 16.34], [4.32, 10.73, 17.2], [4.33, 13.52, 18.16], [4.32, 8.52, 19.1], [4.33, 11.29, 20.07], [4.33, 14.05, 21.03], [4.33, 9.07, 21.98], [4.33, 11.73, 22.8], [4.33, 14.82, 23.82], [1.44, -0.63, 13.62]]}, "run_times": ["search for forms and paths on the learned potential PET-MAD (209 atoms): 9,734 s on 16 vCPUs (AMD EPYC).", "r²SCAN relaxations of forms, paths and saddles in the DFT code, 25 runs (209 atoms): 242 to 3,476 s each on 16 vCPUs (AMD EPYC, Intel Xeon).", "search for forms and paths on the learned potential PET-MAD, 9 runs (129 to 209 atoms): 5 to 4,047 s each on 8 vCPUs (AMD EPYC, Intel Xeon).", "r²SCAN single point, with a search for lower electronic states, in the DFT code, 21 runs (129 to 433 atoms): 38 to 117 s each on one H100.", "PBEsol stresses of the perfect crystal, for its lattice, in the DFT code (2 atoms): 7 s on 16 vCPUs (AMD EPYC).", "PBEsol single point, with a search for lower electronic states, in the DFT code, 6 runs (129 to 209 atoms): 26 to 58 s each on one H100.", "RPBE stresses of the perfect crystal, for its lattice, in the DFT code (2 atoms): 10 s on 16 vCPUs (AMD EPYC).", "RPBE single point, with a search for lower electronic states, in the DFT code, 6 runs (129 to 209 atoms): 29 to 42 s each on one H100.", "r²SCAN single point, with a search for lower electronic states, in the DFT code, 2 runs (128 to 208 atoms): 491 to 4,713 s each on 16 vCPUs (AMD EPYC, AMD EPYC 9755).", "PBEsol single point, with a search for lower electronic states, in the DFT code, 2 runs (128 to 208 atoms): 308 to 1,397 s each on 16 vCPUs (AMD EPYC, Intel Xeon 6975P-C).", "RPBE single point, with a search for lower electronic states, in the DFT code, 2 runs (128 to 208 atoms): 261 to 1,373 s each on 16 vCPUs (AMD EPYC, Intel Xeon 6975P-C).", "r²SCAN relaxations of forms, paths and saddles in the DFT code, 4 runs (129 atoms): 2,512 to 3,908 s each on 8 vCPUs (Intel Xeon).", "r²SCAN relaxation (129 atoms): 339 s on 8 vCPUs (AMD EPYC).", "r²SCAN relaxation (433 atoms): 31 s on one H100."]}